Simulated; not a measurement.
{"formula": "K2AgH3", "space_group": "Cmce", "property": "band gap", "method": {"name": "HSE06, without phonons or spin–orbit coupling, but for the values that name the coupling", "program": "dft", "known_error": "In our tests on 80 compounds of Cu or Ag, HSE06 missed the measured gap by 0.35 eV on average, and was usually too narrow."}, "notes": ["HSE06's band edges were sought on its k-mesh, at points where the ground state's bands lie at or near their edges, and where its own levels pointed to a narrower gap. So a place that symmetry doesn't fix is usually taken from those bands, and is only rough.", "Coordinates of k are in the reciprocal axes of the conventional cell."], "caution": "The crystal's structure or ground state is in some doubt; see the notes after the results.", "structure": {"cell": {"a": 5.854, "b": 11.46, "c": 13.27}, "sites": [["K", "8f", 0, 0.056, 0.1513], ["K", "8f", 0, 0.1469, 0.5752], ["Ag", "8f", 0, 0.2469, 0.3348], ["H", "8e", 0.25, 0.2832, 0.25], ["H", "8f", 0, 0.0902, 0.3659], ["H", "8f", 0, 0.1552, 0.9445]], "relaxed_in": "r²SCAN", "starting_structure": "a guess, made by putting other elements into another crystal's structure, and relaxing or resizing it with learned potentials"}, "values": {"band_gap_eV": 3.78, "gap_type": "indirect", "valence_top_at": "zone-boundary point k = (0, 1, 0)", "conduction_bottom_at": "near k = (0.5, 0, 0)", "least_direct_gap_eV": 3.94, "least_direct_gap_at": "Γ", "band_gap_with_spin_orbit_eV": 3.77}, "ground_state": {"method": "r²SCAN", "program": "dft", "energy_above_hull_meV_per_atom": 0, "band_gap_eV": 3.13, "magnetic_order": "none"}, "notes_on_the_results": {"notes": ["The gap with spin–orbit coupling is HSE06's, less the 0.01 eV that the coupling takes from the gap in r²SCAN on this structure.", "The remaining notes are on the crystal's structure and ground state.", "Learned potentials relaxed some other structures of this formula and put them higher, and DFT didn't calculate them, so one may still be lower."]}, "run_times": {"this_property": ["HSE06 single point with band energies (24 atoms, 24 k-points, bands at 7 k-points): 32 s on 16 vCPUs (Intel Xeon).", "r²SCAN+SOC single point with band energies (24 atoms, 24 k-points, with a search for the band edges over many further k-points): 39 s on 16 vCPUs (Intel Xeon).", "Together these used 19 vCPU-minutes.", "Of these, the runs added for a study of the band edges with spin–orbit coupling (methods run: r²SCAN+SOC) used 10 vCPU-minutes.", "A calculation may also rest on runs that weren't added for it."]}}